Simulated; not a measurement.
{"formula": "Cs2LiScSb2", "space_group": "Ibam", "property": "effective masses", "method": {"name": "r²SCAN+rVV10 without spin–orbit coupling or phonons, as the bare bands' conductivity masses, averaged over each edge's carriers at 300 K", "program": "The DFT code and BoltzTraP2 26.3.1", "known_error": "In our tests against HSE06 with spin–orbit coupling, r²SCAN's mean masses were 8% off for the electrons of 12 semiconductors and 13% off for the holes of nine, which were mostly too light."}, "notes": ["A carrier's mass is the harmonic mean over directions.", "The distance to the next band is the least at one k-point, among the states within 0.1 eV of the edge.", "Spin–orbit coupling on its heavy atoms can change the masses markedly.", "Coordinates of k are in the reciprocal axes of the conventional cell.", "The remaining notes are on the crystal's structure and ground state.", "Without spin–orbit coupling, a narrow gap in r²SCAN+rVV10 of a compound of Sb, Te, Hg or Tl can be too wide as well as too narrow."], "structure": {"cell": {"a": 7.145, "b": 17.103, "c": 7.164}, "sites": [["Cs", "8j", 0.2228, 0.1791, 0], ["Li", "4a", 0, 0, 0.25], ["Sc", "4b", 0.5, 0, 0.25], ["Sb", "8j", 0.2362, 0.414, 0]], "relaxed_in": "r²SCAN+rVV10", "starting_structure": "a guess, made by putting other elements into another crystal's structure, and relaxing or resizing it with learned potentials"}, "values": {"electron_mass_mₑ": 1.5, "electron_masses_by_direction_mₑ": {"along c": 0.97, "along a": 1.4, "along b": 3.8}, "electron_density_of_states_mass_mₑ": 1.7, "effective_density_of_conduction_states_at_300_K_per_cm3": 5.4e+19, "conduction_bottom_at": "Γ", "distance_to_the_next_conduction_band_eV": 0.08, "hole_mass_mₑ": 0.86, "hole_masses_by_direction_mₑ": {"along a": 0.5, "along c": 0.68, "along b": 22}, "hole_density_of_states_mass_mₑ": 1.7, "effective_density_of_valence_states_at_300_K_per_cm3": 5.4e+19, "valence_top_at": "near k = (0.5, 0, 0)", "distance_to_the_next_valence_band_eV": 0.62}, "ground_state": {"method": "r²SCAN+rVV10", "program": "dft", "energy_above_hull_meV_per_atom": 0, "magnetic_order": "none"}, "run_times": {"this_property": ["r²SCAN+rVV10 single point with band energies, 5 runs (12 atoms, 24 k-points): from 6 s (bands at 26 k-points) to 41 s (bands at 320 k-points) on 16 vCPUs (AMD EPYC), summing to 92 s.", "r²SCAN+rVV10 single point with band energies, 2 runs (12 atoms, 24 k-points): 14 s (bands at 1 k-point) and 23 s (bands at 23 k-points) on 4 vCPUs (Intel Xeon).", "BoltzTraP2, band interpolation and Boltzmann transport (12 atoms, 4 bands, 422 irreducible k-points): 8 s on 4 vCPUs (Intel Xeon).", "Together these used 28 vCPU-minutes."]}}